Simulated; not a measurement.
{"material": "I4/mmm Ca₂ZnN₂(001) on P-4m2 InGaAs₂(100) [zincblende (110)]", "family": "junctions of semiconductors and insulators", "design": {"substrate": "InGaAs2", "film": "Ca2ZnN2", "fit": 1}, "method": "One abrupt interface between two stoichiometric slabs in vacuum, at 0 K, with the film strained to the substrate. Indices are on the axes of each space group's standard setting. Each crystal was relaxed beforehand in r²SCAN+rVV10 in VASP. The learned potential PET-MAD ranked its faces and endings, and with D3 chose the arrangement, and but for magnetic metals and some other magnets set the film's thinning and inner displacements and each slab's far face, which DFT holds as they are. r²SCAN+rVV10 in our DFT code (PAW, 480 eV, dipole correction) relaxed up to 6 Å on each side of the interface, and the same atoms of each slab alone, for up to three pairs of endings. The values are those of the pair with the highest work of separation less the cost of its two cuts, which is the potential's less what the bare slabs gain in DFT. Band edges are those of the unstrained bulk crystals in HSE06, plus any spin–orbit shift from r²SCAN in VASP, lined up by the atoms' potentials in each slab's middle, and followed to the interface along any field there.", "check_against_measurements": {"summary": "The valence offsets were compared with published measurements on 103 pairs, whatever face was measured, and the conduction offsets on 40, many of them derived from measured gaps. They were 0.91 and 0.93 eV off (root mean square). Half of the valence offsets were within 0.38 eV, but 19 missed by over 1 eV, and the worst by 3.9 eV. Sorted afterwards, those with a face that is said to be made neutral by a partly filled plane, or with a warning of a field, did no better than predicting no change, and those with a gap of over 6 eV were about 1.2 eV off. The work and the dipole are unchecked. About a fifth of the library was added after this comparison: most of its magnets, ordered alloys and semimetals, every crystal of over 24 atoms, and those with Pr, Nd or a noble gas.", "properties": {"valence offset": {"bar": "missed, with a mean error in a change of 0.92 eV, against a bar of 0.35 and 1.76 for predicting no change", "least_change_taken_as_resolved": "0.95 eV"}, "conduction offset": {"bar": "missed, with a mean error in a change of 0.70 eV, against a bar of 0.35 and 1.42 for predicting no change", "least_change_taken_as_resolved": "0.95 eV"}}}, "known_limit": "Our DFT code often warns that a k-mesh, which is shifted off Γ, lacks the crystal's symmetry. For 107 bulk crystals with that warning, the HSE06 gaps were within 0.1 eV of VASP's. Its effect on the slabs is untested.", "warnings": ["Under this face, InGaAs₂'s ordered cell has planes with unlike shares of In and Ga, where a random alloy's are alike. So its bare levels and the values belong to this ordering and ending, and needn't be the alloy's.", "InGaAs₂ is a small ordered cell, which stands for a crystal whose mixed atoms are usually disordered. Its gap and band edges may differ from a random one's by a few tenths of an eV.", "Nothing tests how far the two crystals would react in time, or whether this interface could be grown. Other faces, endings or oxygen contents can give very different values."], "caution": "Some of these results are doubtful; see the notes after them.", "substrate": {"formula": "InGaAs2", "space_group": "P-4m2", "lattice_lengths_A": [4.129, 4.129, 5.929], "face": "(100)", "cells_in_the_ending": 1, "outer_planes_before_relaxing": "InAs, GaAs at 2.1 Å", "on_the_relaxed_bare_face": "each element's outermost atom lies at a depth of 0.0 Å for As, 0.6 Å for In and 2.2 Å for Ga", "hse06_gap_eV": 0.56, "r2scan_rvv10_gap_without_spin_orbit_coupling_eV": 0.33, "spin_orbit_coupling_included": true, "bare_ionisation_energy_eV": 4.94, "bare_electron_affinity_eV": 4.38}, "film": {"formula": "Ca2ZnN2", "space_group": "I4/mmm", "lattice_lengths_A": [3.563, 3.563, 12.53], "face": "(001)", "cells_in_the_ending": 1, "outer_planes_before_relaxing": "CaN, Zn at 2.0 Å", "on_the_relaxed_bare_face": "each element's outermost atom lies at a depth of 0.0 Å for Ca, 0.2 Å for N and 2.1 Å for Zn", "note": "The lattice lengths are the unstrained crystal's, and the bare levels the strained film's.", "hse06_gap_eV": 1.6, "r2scan_rvv10_gap_without_spin_orbit_coupling_eV": 0.94, "spin_orbit_coupling_included": true, "bare_ionisation_energy_eV": 2.31, "bare_electron_affinity_eV": 0.71}, "fit": "6 cells of Ca₂ZnN₂(001) on 3 of InGaAs₂(100), with [010] along [011], in 73.4 Å² and 192 atoms; the film is strained by +1.5% and −5.0% in the plane and +0.7% along its normal", "values": {"valence_offset_eV": 0.29, "conduction_offset_eV": 1.33, "work_of_separation_J_per_m2": 0.73, "shortest_distance_across_A": 2.26, "interface_dipole_eV": -2.34, "alignment": "staggered (type II), with the lower conduction edge in InGaAs₂ and the higher valence edge in Ca₂ZnN₂"}, "standard_errors": {"valence_offset_eV": 0.2, "conduction_offset_eV": 0.2, "interface_dipole_eV": 0.2}, "definitions": {"valence_offset_eV": "The film's valence edge less the substrate's.", "conduction_offset_eV": "The film's conduction edge less the substrate's.", "work_of_separation_J_per_m2": "The energy to part the interface into two relaxed slabs, with the film still strained.", "shortest_distance_across_A": "The shortest distance between an atom of the substrate and one of the film.", "interface_dipole_eV": "How far joining raises the film's levels against the substrate's, from where a common vacuum level puts them.", "standard_errors": "Rough allowances for tied endings, a field in a slab, charge in r²SCAN's bands or a semimetal's gap on the k-mesh. They aren't statistical, and leave out the method's own error."}, "search": ["the learned potential PET-MAD, with D3's dispersion, relaxed 32 placings of 2 pairs of endings, and has a work of separation of 0.68 J/m² for this one", "InGaAs₂ ends, before relaxing and in one cell of its face, in InAs, GaAs at 2.1 Å", "Ca₂ZnN₂ ends, before relaxing and in one cell of its face, in CaN, Zn at 2.0 Å", "InGaAs₂'s indices are on its ordered cell's axes, and its (100) is the (110) face of its parent zincblende"], "other_endings": ["in the same DFT with InGaAs₂ ending in GaAs, InAs at 2.1 Å, which ranks 0.14 J/m² behind: valence offset +0.60 eV, conduction offset +1.64 eV, dipole −2.27 eV and work of separation 0.59 J/m², with a bare ionisation energy of 5.18 eV for InGaAs₂ and N–Ga nearest across (its joined cell's furthest atom, of Ga, moved 0.71 Å; less sure, for charge in r²SCAN's own bands)"], "bonding": "shortest distance across 2.26 Å (N–In, the film's atom first); contacts within 1.17 times their covalent radii and 0.7 Å of both atoms' shortest: N–In 2.7 per nm² at 2.26–2.28 Å, Ca–As 8.2 per nm² at 2.98–3.29 Å, Ca–In 2.7 per nm² at 3.52–3.72 Å", "structure": {"cell_A": [[4.129, 5.929, 0.0], [-8.257, 5.929, 0.0], [0.0, 0.0, 64.0]], "symbols": "Ga As In As Ga As In As Ga As In As Ga As In As Ga As In As Ga As In As Ga As In As Ga As In As Ga As In As Ga As In As Ga As In As Ga As In As Ga As In As Ga As In As Ga As In As Ga As In As Ga As In As Ga As In As Ca N Zn N Ca Ca N Zn N Ca Ca N Zn N Ca Ca N Zn N Ca Ca N Zn N Ca Ca N Zn N Ca Ca N Zn N Ca Ca N Zn N Ca Ca N Zn N Ca Ca N Zn N Ca Ca N Zn N Ca Ca N Zn N Ca Ca N Zn N Ca Ca N Zn N Ca Ca N Zn N Ca Ca N Zn N Ca Ca N Zn N Ca Ca N Zn N Ca Ca N Zn N Ca Ca N Zn N Ca Ca N Zn N Ca Ca N Zn N Ca Ca N Zn N Ca Ca N Zn N Ca", "substrate_atoms": 72, "positions_from_the_learned_potential_A": [[-2.07, 8.5, 8.46], [-4.13, 7.4, 7.7], [-4.13, 5.96, 9.93], [-2.07, 10.27, 10.13], [-2.06, 8.87, 12.17], [-4.13, 7.49, 12.1], [-4.13, 5.93, 14.2], [-2.06, 10.26, 14.2], [-2.06, 8.89, 16.27], [-4.13, 7.53, 16.27], [-4.13, 5.93, 18.33], [-2.06, 10.26, 18.33], [-2.06, 8.89, 20.4], [-4.13, 7.53, 20.4], [-4.13, 5.93, 22.46], [-2.06, 10.26, 22.46], [-2.06, 8.89, 24.52], [-4.13, 7.53, 24.52], [-4.15, 5.96, 26.64], [-2.07, 10.24, 26.57], [-2.08, 8.83, 28.58], [-4.16, 7.47, 28.81], [-4.19, 5.71, 30.86], [-2.1, 10.02, 30.68], [-6.2, 8.5, 8.46], [-0.0, 1.47, 7.7], [0.0, 0.03, 9.93], [2.06, 4.35, 10.13], [-6.19, 8.87, 12.17], [0.0, 1.56, 12.1], [0.0, 0.0, 14.2], [2.06, 4.33, 14.2], [2.06, 2.96, 16.27], [0.0, 1.6, 16.27], [0.0, 0.0, 18.33], [2.06, 4.33, 18.33], [2.06, 2.96, 20.4], [0.0, 1.6, 20.4], [0.0, 0.0, 22.46], [2.06, 4.33, 22.46], [2.06, 2.96, 24.52], [0.0, 1.6, 24.52], [-8.25, 5.93, 26.56], [2.07, 4.34, 26.55], [2.08, 2.99, 28.59], [-0.03, 1.73, 28.58], [-4.08, 11.53, 30.08], [2.1, 4.24, 30.68], [-2.07, 2.57, 8.46], [-0.0, 7.4, 7.7], [0.0, 5.96, 9.93], [-2.07, 4.35, 10.13], [-2.06, 2.94, 12.17], [0.0, 7.49, 12.1], [-0.0, 5.93, 14.2], [-2.06, 4.33, 14.2], [-2.06, 2.96, 16.27], [0.0, 7.53, 16.27], [-0.0, 5.93, 18.33], [-2.06, 4.33, 18.33], [-2.06, 2.96, 20.4], [0.0, 7.53, 20.4], [-0.0, 5.93, 22.46], [-2.06, 4.33, 22.46], [-2.06, 2.96, 24.52], [0.0, 7.53, 24.52], [0.03, 5.99, 26.65], [-2.05, 4.41, 26.53], [-2.08, 3.21, 28.64], [0.07, 7.61, 28.76], [0.16, 6.06, 30.88], [-1.93, 4.26, 30.82], [-2.37, 8.75, 56.3], [-4.09, 3.32, 56.04], [-4.09, 3.32, 54.21], [-4.09, 3.31, 52.39], [-2.37, 8.75, 52.18], [-4.09, 3.31, 50.0], [-1.68, 3.81, 49.78], [-2.37, 8.75, 47.95], [-2.37, 8.75, 46.12], [-4.09, 3.31, 45.89], [-2.37, 8.75, 43.69], [-4.09, 3.31, 43.47], [-4.09, 3.31, 41.64], [-4.09, 3.31, 39.81], [-2.37, 8.75, 39.58], [-4.1, 3.31, 37.33], [-1.69, 3.82, 37.33], [-2.37, 8.72, 35.48], [-2.33, 8.69, 33.7], [-4.11, 3.27, 33.04], [0.38, 6.78, 56.3], [-1.34, 1.34, 56.04], [-1.34, 1.34, 54.21], [-1.34, 1.33, 52.39], [0.38, 6.77, 52.18], [-1.34, 1.34, 50.0], [1.07, 1.83, 49.78], [0.38, 6.77, 47.95], [0.38, 6.77, 46.12], [-1.34, 1.34, 45.89], [0.38, 6.77, 43.69], [-1.34, 1.34, 43.47], [-1.34, 1.33, 41.64], [-1.34, 1.34, 39.81], [0.38, 6.77, 39.58], [-1.34, 1.34, 37.38], [1.06, 1.83, 37.21], [0.4, 6.74, 34.97], [0.36, 6.72, 33.04], [-1.28, 1.36, 33.12], [3.13, 4.8, 56.3], [-6.85, 5.3, 56.04], [-6.85, 5.29, 54.21], [-6.84, 5.29, 52.39], [3.13, 4.8, 52.18], [-6.85, 5.29, 50.0], [-4.44, 5.78, 49.78], [3.13, 4.79, 47.95], [3.13, 4.79, 46.12], [-6.85, 5.29, 45.89], [3.13, 4.79, 43.69], [-6.85, 5.29, 43.47], [-6.85, 5.29, 41.64], [-6.85, 5.29, 39.81], [3.13, 4.79, 39.58], [-6.85, 5.28, 37.4], [-4.43, 5.78, 36.87], [3.13, 4.83, 35.47], [3.11, 4.87, 33.67], [-6.88, 5.26, 33.32], [-4.44, 5.79, 56.3], [-2.03, 6.28, 56.04], [-2.03, 6.28, 54.21], [-2.03, 6.28, 52.39], [-4.44, 5.78, 52.18], [-2.03, 6.28, 50.0], [0.38, 6.77, 49.78], [-4.44, 5.78, 47.95], [-4.44, 5.78, 46.12], [-2.03, 6.28, 45.89], [-4.44, 5.78, 43.69], [-2.03, 6.28, 43.47], [-2.03, 6.28, 41.64], [-2.03, 6.28, 39.81], [-4.44, 5.78, 39.58], [-2.03, 6.28, 37.34], [0.38, 6.77, 36.8], [-4.42, 5.86, 35.05], [-4.43, 5.86, 33.15], [-2.05, 6.25, 33.27], [-1.68, 3.81, 56.3], [0.72, 4.31, 56.04], [0.72, 4.3, 54.21], [0.72, 4.3, 52.39], [-1.69, 3.81, 52.18], [0.72, 4.3, 50.0], [3.13, 4.8, 49.78], [-1.69, 3.81, 47.95], [-1.68, 3.81, 46.12], [0.72, 4.3, 45.89], [-1.69, 3.81, 43.69], [0.72, 4.3, 43.47], [0.72, 4.3, 41.64], [0.72, 4.3, 39.81], [-1.69, 3.81, 39.58], [0.72, 4.29, 37.39], [3.13, 4.79, 37.28], [-1.71, 3.77, 35.53], [-1.76, 3.73, 33.75], [0.7, 4.12, 33.31], [1.07, 1.84, 56.3], [-4.78, 8.26, 56.04], [-4.78, 8.26, 54.21], [-4.78, 8.25, 52.39], [1.07, 1.83, 52.18], [-4.78, 8.25, 50.0], [-2.37, 8.75, 49.78], [1.07, 1.83, 47.95], [1.07, 1.83, 46.12], [-4.78, 8.25, 45.89], [1.07, 1.83, 43.69], [-4.78, 8.25, 43.47], [-4.78, 8.25, 41.64], [-4.78, 8.25, 39.81], [1.07, 1.83, 39.58], [-4.78, 8.27, 37.38], [-2.36, 8.74, 37.3], [1.08, 1.79, 35.39], [1.1, 1.78, 33.58], [-4.78, 8.43, 33.06]], "relaxed_positions_A": [[-2.07, 8.5, 8.46], [-4.13, 7.4, 7.7], [-4.13, 5.96, 9.93], [-2.07, 10.27, 10.13], [-2.06, 8.87, 12.17], [-4.13, 7.49, 12.1], [-4.13, 5.93, 14.2], [-2.06, 10.26, 14.2], [-2.06, 8.89, 16.27], [-4.13, 7.53, 16.27], [-4.13, 5.93, 18.33], [-2.06, 10.26, 18.33], [-2.06, 8.89, 20.4], [-4.13, 7.53, 20.4], [-4.13, 5.93, 22.46], [-2.06, 10.26, 22.46], [-2.06, 8.89, 24.52], [-4.13, 7.53, 24.52], [-4.15, 5.96, 26.65], [-2.07, 10.24, 26.57], [-2.09, 8.83, 28.58], [-4.16, 7.46, 28.82], [-4.18, 5.7, 30.9], [-2.1, 10.03, 30.67], [-6.2, 8.5, 8.46], [-0.0, 1.47, 7.7], [0.0, 0.03, 9.93], [2.06, 4.35, 10.13], [-6.19, 8.87, 12.17], [0.0, 1.56, 12.1], [0.0, 0.0, 14.2], [2.06, 4.33, 14.2], [2.06, 2.96, 16.27], [0.0, 1.6, 16.27], [0.0, 0.0, 18.33], [2.06, 4.33, 18.33], [2.06, 2.96, 20.4], [0.0, 1.6, 20.4], [0.0, 0.0, 22.46], [2.06, 4.33, 22.46], [2.06, 2.96, 24.52], [0.0, 1.6, 24.52], [-8.25, 5.93, 26.57], [2.07, 4.34, 26.54], [2.08, 2.99, 28.59], [-0.04, 1.73, 28.59], [-4.09, 11.54, 30.1], [2.09, 4.22, 30.67], [-2.07, 2.57, 8.46], [-0.0, 7.4, 7.7], [0.0, 5.96, 9.93], [-2.07, 4.35, 10.13], [-2.06, 2.94, 12.17], [0.0, 7.49, 12.1], [0.0, 5.93, 14.2], [-2.06, 4.33, 14.2], [-2.06, 2.96, 16.27], [0.0, 7.53, 16.27], [0.0, 5.93, 18.33], [-2.06, 4.33, 18.33], [-2.06, 2.96, 20.4], [0.0, 7.53, 20.4], [0.0, 5.93, 22.46], [-2.06, 4.33, 22.46], [-2.06, 2.96, 24.52], [0.0, 7.53, 24.52], [0.03, 5.98, 26.66], [-2.05, 4.4, 26.52], [-2.09, 3.2, 28.63], [0.06, 7.6, 28.75], [0.16, 6.06, 30.9], [-1.92, 4.25, 30.8], [-2.37, 8.75, 56.32], [-4.1, 3.31, 56.06], [-4.1, 3.31, 54.23], [-4.1, 3.31, 52.41], [-2.38, 8.74, 52.2], [-4.1, 3.31, 50.02], [-1.69, 3.8, 49.79], [-2.38, 8.74, 47.97], [-2.38, 8.74, 46.14], [-4.1, 3.31, 45.91], [-2.38, 8.74, 43.71], [-4.1, 3.31, 43.48], [-4.1, 3.31, 41.66], [-4.1, 3.31, 39.83], [-2.38, 8.74, 39.6], [-4.1, 3.31, 37.34], [-1.7, 3.81, 37.33], [-2.37, 8.71, 35.48], [-2.33, 8.68, 33.7], [-4.11, 3.26, 33.05], [0.38, 6.77, 56.32], [-1.34, 1.34, 56.06], [-1.34, 1.33, 54.23], [-1.34, 1.33, 52.41], [0.38, 6.77, 52.2], [-1.34, 1.33, 50.02], [1.06, 1.83, 49.79], [0.38, 6.76, 47.97], [0.38, 6.77, 46.14], [-1.34, 1.33, 45.91], [0.38, 6.77, 43.71], [-1.34, 1.33, 43.48], [-1.34, 1.33, 41.66], [-1.34, 1.33, 39.83], [0.38, 6.77, 39.6], [-1.34, 1.33, 37.4], [1.06, 1.82, 37.22], [0.4, 6.73, 34.99], [0.36, 6.73, 33.04], [-1.28, 1.37, 33.14], [3.13, 4.8, 56.32], [-6.85, 5.29, 56.06], [-6.85, 5.29, 54.23], [-6.85, 5.28, 52.41], [3.13, 4.79, 52.2], [-6.85, 5.28, 50.02], [-4.44, 5.78, 49.79], [3.13, 4.79, 47.97], [3.13, 4.79, 46.14], [-6.85, 5.28, 45.91], [3.13, 4.79, 43.71], [-6.85, 5.28, 43.48], [-6.85, 5.28, 41.66], [-6.85, 5.28, 39.83], [3.13, 4.79, 39.6], [-6.85, 5.28, 37.41], [-4.43, 5.78, 36.89], [3.12, 4.84, 35.46], [3.1, 4.87, 33.66], [-6.87, 5.26, 33.34], [-4.44, 5.79, 56.32], [-2.03, 6.28, 56.06], [-2.03, 6.28, 54.23], [-2.03, 6.27, 52.41], [-4.44, 5.78, 52.2], [-2.03, 6.27, 50.02], [0.38, 6.77, 49.79], [-4.44, 5.78, 47.97], [-4.44, 5.78, 46.14], [-2.03, 6.27, 45.91], [-4.44, 5.78, 43.71], [-2.03, 6.27, 43.48], [-2.03, 6.27, 41.66], [-2.03, 6.27, 39.83], [-4.44, 5.78, 39.6], [-2.03, 6.27, 37.36], [0.37, 6.76, 36.82], [-4.42, 5.87, 35.06], [-4.43, 5.86, 33.15], [-2.04, 6.25, 33.28], [-1.69, 3.81, 56.32], [0.72, 4.3, 56.06], [0.72, 4.3, 54.23], [0.72, 4.29, 52.41], [-1.69, 3.8, 52.2], [0.72, 4.3, 50.02], [3.13, 4.79, 49.79], [-1.69, 3.8, 47.97], [-1.69, 3.8, 46.14], [0.72, 4.3, 45.91], [-1.69, 3.8, 43.71], [0.72, 4.3, 43.48], [0.72, 4.29, 41.66], [0.72, 4.3, 39.83], [-1.69, 3.8, 39.6], [0.72, 4.28, 37.4], [3.13, 4.79, 37.27], [-1.72, 3.78, 35.53], [-1.76, 3.74, 33.75], [0.71, 4.12, 33.32], [1.07, 1.83, 56.32], [-4.78, 8.26, 56.06], [-4.78, 8.25, 54.23], [-4.78, 8.25, 52.41], [1.06, 1.83, 52.2], [-4.78, 8.25, 50.02], [-2.38, 8.74, 49.79], [1.06, 1.82, 47.97], [1.07, 1.82, 46.14], [-4.78, 8.25, 45.91], [1.06, 1.83, 43.71], [-4.78, 8.25, 43.48], [-4.78, 8.25, 41.66], [-4.78, 8.25, 39.83], [1.06, 1.83, 39.6], [-4.78, 8.27, 37.4], [-2.37, 8.74, 37.3], [1.08, 1.78, 35.39], [1.1, 1.78, 33.58], [-4.78, 8.43, 33.08]], "largest_force_eV_per_A": 0.057}, "notes_on_the_results": {"warnings": ["In r²SCAN's narrower gaps the two crystals' bands overlap, so charge that passes between them may make the offsets too small."]}, "run_times": ["structure search with the learned potential PET-MAD and D3 (192 atoms): 587 s on 16 vCPUs (AMD EPYC).", "r²SCAN+rVV10 potentials and edges of a bulk crystal in our DFT code, 2 runs (4 to 5 atoms): 6 to 7 s each on 16 vCPUs (AMD EPYC, Intel Xeon).", "HSE06 band edges of a bulk crystal in our DFT code, 2 runs (4 to 5 atoms): 6 to 7 s each on 16 vCPUs (AMD EPYC).", "r²SCAN+rVV10 relaxation of a slab in our DFT code, 5 runs (72 to 192 atoms): 56 to 939 s each on 16 vCPUs (AMD EPYC, Intel Xeon).", "r²SCAN+rVV10 single point of a slab in our DFT code, 5 runs (72 to 192 atoms): 65 to 1,090 s each on 16 vCPUs (AMD EPYC, Intel Xeon)."]}